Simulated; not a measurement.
{"formula": "La2RuAg", "space_group": "P4/mmm", "property": "Bader charges", "method": {"name": "r²SCAN, with Bader's analysis of the density", "program": "our DFT code", "known_error": "In our tests on over 100 crystals, our DFT code's and VASP's mean charges of an element differed by 0.01 e in the median, and by about 0.3 e at most, in perchlorates, where our DFT code's match a calculation with all the electrons."}, "notes": ["A Bader charge is not an oxidation state: in a salt it's usually smaller, and in an alloy it also counts how the atoms share the space.", "Our own script averages the atoms' charges, and gives any maximum of the density on a bond between two like atoms of a non-metal or metalloid to those atoms.", "Electrons between the atoms, as in an electride, count as an atom's unless the density has a maximum there."], "structure": {"cell": {"a": 3.536, "c": 7.987}, "sites": [["La", "2g", 0, 0, 0.2211], ["Ru", "1c", 0.5, 0.5, 0], ["Ag", "1d", 0.5, 0.5, 0.5]], "relaxed_in": "r²SCAN", "starting_structure": "a guess, made by putting other elements into a known structure and scaling its cell"}, "values": {"mean_charges_e": {"La": 1.21, "Ru": -1.5, "Ag": -0.93}, "mean_basin_volumes_Å3": {"La": 22.7, "Ru": 25.8, "Ag": 28.6}}, "ground_state": {"method": "r²SCAN", "program": "our DFT code", "energy_above_hull_meV_per_atom": 39, "magnetic_order": "none"}, "run_times": {"this_property": ["Our DFT code, r²SCAN single point with Bader charges (4 atoms, 2,028 k-points): 26 s on 4 vCPUs (Intel Xeon)."]}}